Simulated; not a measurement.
{"subject": "a clean grain boundary", "material": "NiAl (CsCl type)", "boundary": "Σ57 (445)[1-10] symmetric tilt boundary", "method": "Plane-wave PAW DFT in our DFT code, at 0 K, without vibrations or spin–orbit coupling. The cell is a periodic bicrystal of 136 atoms, with two equivalent boundaries about 13 Å apart. r²SCAN relaxed its atoms (to 0.01 eV/Å, from a shaken start in place of the program's test for saddles) and its third vector, with the other two held at r²SCAN's bulk lattice. The boundary's energy is the bicrystal's excess over the perfect crystal, on the same k-points in the plane. The work of separation is the energy to part one boundary into two faces in the same repeat, so it has no plastic work and no larger reconstruction. The faces are as the cut leaves them, and may keep part of the boundary. r²SCAN relaxed the faces on a coarser mesh, and their energy is on the bicrystal's. The values in PBEsol and RPBE are single points on r²SCAN's structures, scaled evenly to each method's own bulk volume. The bicrystal's mesh has 64 k-points, a Gaussian smearing of 0.15 eV is extrapolated to none, and the smooth cutoff's middle is 480 eV in r²SCAN, 450 eV in PBEsol and 450 eV in RPBE. The search for lower electronic states was on for these energies.", "search": "Potentials only proposed the structures. 5,891 trials, many with annealing, varied the grains' slide and the boundary's number of atoms, in one coincidence cell alone, at the crystal's own composition. Most ran on the learned potential NEP89, and the learned potential PET-MAD ranked the best. The first two searches, which were independent, ended on the same energy. r²SCAN relaxed 3 candidates, and this is the lowest that ended soundly, or the simplest within 0.003 J/m² plus 0.7% of it. The cut is the weakest that the potential found among 115 flat and wavy ones, with the two weakest compared in r²SCAN.", "lab_check": "Our energies of conducting compounds' boundaries have no lab check, as we found no usable measurement.", "our_tests": "These are of samples from all our crystals. Of 62 boundaries searched again, about three times as long and from other seeds, 4 fell by 3 to 5% in energy and no other by over 1%. In 30, grains 1.7 times as thick changed the energy by 1.3% on average (at most 6.5%), and the excess volume by 0.03 Å (10% of its mean). Relaxing 13 again, with no symmetry and the program's own tolerances and test for saddles, left 12 within 0.5%, while one grain of the other transformed. On six, VASP's r²SCAN was within 3% of our DFT code's in the work of separation, and in the energy within 4%, or 0.003 J/m² for a twin of 0.02.", "doubts": ["Its work of separation is an upper bound, as a larger repeat or a further search may find a weaker cut."], "geometry": {"relation": "The upper grain is the lower one turned by 180° about the boundary's normal.", "disorientation_deg": 61.1, "lower_grain's_directions": {"x": "[1-10]", "y": "[55-8]"}, "r²SCAN_lattice_constants_A": [2.864, 2.864, 2.864], "in_series": ["symmetric tilt about [1-10], at 97.0° (the tilt angle, which is 0° on (001))"]}, "boundary_energy_J_m2": {"r²SCAN": 1.089, "PBEsol": 1.002, "RPBE": 0.9}, "r²SCAN_form": {"about": "A bond joins unlike atoms within 3.1 Å, so any between like atoms go uncounted. An atom is disturbed if its nearest shells, of twelve or more atoms, lie, as a root mean square, over a tenth of the shortest bond from their places in either grain. A hole's radius is the distance from its middle to the nearest nucleus. Counts are for one boundary.", "excess_volume_A3_per_A2": 0.37, "repeat_in_coincidence_cells": 1, "repeat's_area_A2": 61.9, "the_boundary's_plane_is": "no mirror or glide plane", "disturbed_atoms_per_nm2": 45.2, "net_bonds_missing_per_nm2": 17.8, "bonds_cut_in_separation_per_nm2": 30.7, "shortest_distances_A": {"bicrystal": {"Al–Al": 2.68, "Al–Ni": 2.24, "Ni–Ni": 2.29}, "bulk": {"Al–Al": 2.86, "Al–Ni": 2.48, "Ni–Ni": 2.86}}, "roomiest_hole's_radius_A": {"bicrystal": 2.09, "bulk": 1.6}}, "r²SCAN_sites": {"about": "The 12 most disturbed of the boundary's unlike sites, and then the bulk's.", "columns": ["element", "height_over_the_boundary_A", "in_each_repeat", "bonds", "shortest_bond_A", "mean_bond_A", "voronoi_volume_A3", "bader_charge_e"], "rows": [["Al", 1.49, 1, 8, 2.52, 2.62, 14.1, 1.75], ["Al", -0.95, 1, 7, 2.48, 2.51, 12.9, 1.83], ["Al", -1.02, 1, 9, 2.46, 2.64, 14.3, 1.69], ["Ni", 0.3, 1, 6, 2.24, 2.46, 11.2, -1.84], ["Ni", -0.69, 1, 9, 2.47, 2.61, 13.4, -2.11], ["Ni", 0.34, 1, 7, 2.38, 2.49, 12.1, -2.07], ["Ni", -2.16, 1, 7, 2.32, 2.47, 11.6, -2.18], ["Ni", 0.23, 1, 7, 2.32, 2.45, 11.4, -2.31], ["Ni", 2.76, 1, 7, 2.36, 2.46, 11.7, -2.28], ["Ni", 2.56, 1, 7, 2.29, 2.48, 11.4, -2.03], ["Al", -0.49, 1, 6, 2.4, 2.46, 13.4, 1.72], ["Ni", 0.27, 1, 6, 2.42, 2.59, 12.7, -1.0], ["Ni", "bulk", null, 8, 2.48, 2.48, 11.7, -1.94], ["Al", "bulk", null, 8, 2.48, 2.48, 11.7, 1.94]]}, "r²SCAN_other_forms": [{"repeat_in_coincidence_cells": 1, "boundary_energy_J_m2": 1.113, "excess_volume_A3_per_A2": 0.35}, {"repeat_in_coincidence_cells": 1, "boundary_energy_J_m2": 1.129, "excess_volume_A3_per_A2": 0.33}], "r²SCAN_structure": {"about": "The relaxed bicrystal, in Cartesian Å. One boundary lies at z = 13.27, and the other at about 0.", "cell": [[4.05, 0.0, 0.0], [2.025, 15.288, 0.0], [0.0, 0.0, 26.541]], "atoms": ["Ni 3.04 13.96 0.23", "Ni 5.06 10.56 0.27", "Ni 5.06 8.09 0.30", "Ni 3.04 4.63 0.34", "Al 1.01 1.07 0.50", "Al 5.06 12.89 0.92", "Al 3.04 9.37 1.36", "Al 1.01 5.87 1.49", "Ni 3.04 0.07 1.50", "Ni 3.04 11.81 1.77", "Al 3.04 2.61 1.82", "Al 3.04 14.25 2.53", "Ni 5.06 8.43 2.56", "Ni 3.04 4.92 2.76", "Al 5.06 10.81 2.79", "Ni 1.01 1.39 2.94", "Al 3.04 7.28 3.17", "Ni 5.06 13.20 3.46", "Al 1.01 3.81 3.48", "Ni 3.04 9.73 3.79", "Al 3.04 0.34 3.94", "Ni 1.01 6.21 4.08", "Al 3.04 12.13 4.35", "Ni 3.04 2.75 4.39", "Al 5.06 8.66 4.84", "Ni 3.04 14.56 4.95", "Al 3.04 5.15 5.10", "Ni 5.06 11.07 5.28", "Al 1.01 1.69 5.41", "Ni 3.04 7.56 5.65", "Al 5.06 13.48 5.92", "Ni 1.01 4.08 6.02", "Al 3.04 10.00 6.27", "Ni 3.04 0.62 6.37", "Al 1.01 6.49 6.56", "Ni 3.04 12.41 6.85", "Al 3.04 3.01 6.95", "Ni 5.06 8.93 7.24", "Al 3.04 14.80 7.41", "Ni 3.04 5.40 7.53", "Al 5.06 11.34 7.77", "Ni 1.01 1.94 7.85", "Al 3.04 7.84 8.10", "Ni 5.06 13.72 8.49", "Al 1.01 4.33 8.49", "Ni 3.04 10.27 8.76", "Al 3.04 0.87 8.80", "Ni 1.01 6.75 8.96", "Al 3.04 12.67 9.39", "Ni 3.04 3.30 9.52", "Al 5.06 9.17 9.65", "Ni 3.04 15.09 9.89", "Al 3.04 5.68 9.93", "Ni 5.06 11.53 10.21", "Al 1.01 2.25 10.39", "Ni 3.04 8.14 10.56", "Ni 1.01 4.61 10.97", "Al 5.06 13.95 10.98", "Ni 3.04 1.15 11.11", "Al 3.04 10.59 11.22", "Al 1.01 6.99 11.34", "Ni 5.06 9.41 12.12", "Al 3.04 3.49 12.25", "Ni 3.04 5.95 12.28", "Al 1.01 0.30 12.32", "Ni 3.04 13.12 12.58", "Al 5.06 11.73 12.78", "Al 3.04 8.33 13.05", "Ni 3.04 1.33 13.50", "Ni 1.01 4.73 13.54", "Ni 1.01 7.20 13.57", "Ni 3.04 10.66 13.61", "Al 5.06 14.22 13.77", "Al 1.01 2.40 14.19", "Al 3.04 5.92 14.63", "Al 5.06 9.42 14.76", "Ni 3.04 15.22 14.77", "Ni 3.04 3.48 15.04", "Al 3.04 12.68 15.09", "Al 3.04 1.04 15.80", "Ni 1.01 6.86 15.83", "Ni 3.04 10.36 16.03", "Al 1.01 4.48 16.06", "Ni 5.06 13.90 16.21", "Al 3.04 8.01 16.45", "Ni 1.01 2.09 16.73", "Al 5.06 11.48 16.75", "Ni 3.04 5.56 17.06", "Al 3.04 14.95 17.21", "Ni 5.06 9.08 17.35", "Al 3.04 3.16 17.62", "Ni 3.04 12.54 17.66", "Al 1.01 6.62 18.11", "Ni 3.04 0.73 18.22", "Al 3.04 10.14 18.37", "Ni 1.01 4.21 18.55", "Al 5.06 13.60 18.68", "Ni 3.04 7.73 18.92", "Al 1.01 1.81 19.19", "Ni 5.06 11.21 19.29", "Al 3.04 5.28 19.54", "Ni 3.04 14.67 19.64", "Al 5.06 8.80 19.83", "Ni 3.04 2.88 20.12", "Al 3.04 12.28 20.22", "Ni 1.01 6.36 20.51", "Al 3.04 0.49 20.68", "Ni 3.04 9.89 20.80", "Al 1.01 3.95 21.04", "Ni 5.06 13.35 21.12", "Al 3.04 7.45 21.37", "Ni 1.01 1.57 21.76", "Al 5.06 10.96 21.76", "Ni 3.04 5.02 22.03", "Al 3.04 14.42 22.07", "Ni 5.06 8.54 22.23", "Al 3.04 2.61 22.66", "Ni 3.04 11.99 22.79", "Al 1.01 6.11 22.92", "Ni 3.04 0.20 23.16", "Al 3.04 9.61 23.21", "Ni 1.01 3.76 23.48", "Al 5.06 13.04 23.66", "Ni 3.04 7.15 23.83", "Ni 5.06 10.68 24.24", "Al 1.01 1.34 24.25", "Ni 3.04 14.14 24.38", "Al 3.04 4.70 24.49", "Al 5.06 8.30 24.61", "Ni 1.01 5.88 25.39", "Al 3.04 11.79 25.52", "Ni 3.04 9.34 25.55", "Al 5.06 14.99 25.59", "Ni 3.04 2.16 25.85", "Al 1.01 3.56 26.05", "Al 3.04 6.96 26.32"]}, "run_times": ["search for the boundary's low forms, on the learned potential NEP89 (in LAMMPS) and the learned potential PET-MAD, 4 runs: 1,314 to 1,951 s each on 16 vCPUs (AMD EPYC, Intel Xeon).", "r²SCAN relaxation of the bulk, in our DFT code (2 atoms): 13 s on 16 vCPUs (AMD EPYC).", "r²SCAN relaxation of one form of the boundary, with single points of it and of the perfect crystal, in our DFT code, 2 runs (136 to 140 atoms): 151 to 359 s each on 32 vCPUs (AMD EPYC).", "r²SCAN relaxation of one form of the boundary, with single points of it and of the perfect crystal, in our DFT code (128 atoms): 487 s on 16 vCPUs (Intel Xeon).", "r²SCAN single points of the bicrystal and the perfect crystal, in our DFT code, 3 runs (128 to 140 atoms): 1,040 to 1,437 s each on 32 vCPUs (AMD EPYC, Intel Xeon).", "search for the weakest cut, on the learned potential PET-MAD (136 atoms): 82 s on 16 vCPUs (Intel Xeon).", "r²SCAN relaxation and single point of the cleaved cell, in our DFT code, 2 runs (136 atoms): 1,154 to 1,950 s each on 32 vCPUs (AMD EPYC, Intel Xeon).", "PBEsol relaxation of the bulk, in our DFT code (2 atoms): 12 s on 16 vCPUs (AMD EPYC).", "PBEsol single points of the bicrystal and the perfect crystal, in our DFT code (136 atoms): 400 s on 32 vCPUs (AMD EPYC).", "PBEsol single point of the cleaved cell, in our DFT code (136 atoms): 379 s on 32 vCPUs (AMD EPYC).", "RPBE relaxation of the bulk, in our DFT code (2 atoms): 17 s on 16 vCPUs (AMD EPYC).", "RPBE single points of the bicrystal and the perfect crystal, in our DFT code (136 atoms): 406 s on 32 vCPUs (AMD EPYC).", "RPBE single point of the cleaved cell, in our DFT code (136 atoms): 572 s on 32 vCPUs (Intel Xeon)."]}